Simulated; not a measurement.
{"material": "P-62m Pt₂Ge(10-10) on P2₁/c CaTiSiO₅(100)", "family": "metals on semiconductors and insulators", "design": {"substrate": "CaTiSiO5", "film": "Pt2Ge", "fit": 1}, "method": "One abrupt interface between two stoichiometric slabs in vacuum, at 0 K, with the film strained to the substrate. Indices are on the axes of each space group's standard setting. Each crystal was relaxed beforehand in r²SCAN+rVV10 in VASP. The learned potential PET-MAD ranked its faces and endings, and with D3 chose the arrangement, and but for magnetic metals and some other magnets set the film's thinning and inner displacements and each slab's far face, which DFT holds as they are. r²SCAN+rVV10 in our DFT code (PAW, 480 eV, dipole correction) relaxed up to 6 Å on each side of the interface, and the same atoms of each slab alone, for up to three pairs of endings. The values are those of the pair with the highest work of separation less the cost of its two cuts, which is the potential's less what the bare slabs gain in DFT. Band edges are those of the unstrained bulk crystals in HSE06, plus any spin–orbit shift from r²SCAN in VASP, lined up by the atoms' potentials in each slab's middle, and followed to the interface along any field there.", "check_against_measurements": {"summary": "The barriers were compared with published measurements on 249 pairs, whatever face was measured and with a pair's two barriers related by its measured gap, and were 0.45 eV off for electrons and 0.53 for holes (root mean square), with the largest misses on wide gaps. Their differences between two substrates under one metal beat predicting none, though for electrons only narrowly without the gaps of over 5 eV, but those between two metals on one substrate didn't: they were 0.44 eV off against 0.38, though 70% of those measured at 0.2 eV or more had the right sign. The works were compared with those of 62 pairs, mostly from liquid drops on ceramics or glass and then raised by 28% (the median by which the solid metals' calculated surface energies exceed their liquids' measured surface tensions), and were 0.76 J/m² too high on average, most of all on nitrides, SiC and diamond, and their differences were worse than predicting none (1.04 against 0.54 J/m²). The dipole is unchecked. Where two metals' barriers were calculated to differ by 0.65 eV or more, the measured difference was typically a third of that, so a ranking of metals is the calculation's, and may not hold in real contacts. The 25 electron barriers that were calculated at 0.6 eV or less, with 1.5 eV or more for holes, were 0.5 eV too low on average. About a fifth of the library was added after this comparison: most of its magnets, ordered alloys and semimetals, every crystal of over 24 atoms, and those with Pr, Nd or a noble gas. Eleven electron barriers with those metals, seven of them Cr's, were then 0.77 eV off, or 0.43 without Cr on BN, which was 2.2 eV too low. Three more were stopped unfinished.", "properties": {"electron barrier": {"bar": "missed, with an error in a change of substrate of 0.63 eV, against a bar of 0.40 and 1.31 for predicting no change", "least_change_taken_as_resolved": "0.65 eV"}, "hole barrier": {"bar": "missed, with an error in a change of substrate of 0.80 eV, against a bar of 0.40 and 1.71 for predicting no change", "least_change_taken_as_resolved": "0.8 eV"}}, "failed": {"a barrier's change between two metals on one substrate": "an error of 0.44 eV, against a bar of 0.40 and 0.38 for predicting no change", "work of separation": "an error in a change of 1.04 J/m², against a bar of 0.45 and 0.54 for predicting no change"}}, "known_limit": "Against measurements of liquid metals on crystals with a gap, this method's works of separation did worse than predicting no change. They are those of ideal, clean faces, and can be many times the measured ones, above all on diamond, SiC and nitrides.", "warnings": ["Only those faces of CaTiSiO₅ that have small cells were tried, so it may have one of lower energy.", "Nothing tests how far the two crystals would react in time, or whether this interface could be grown. Other faces, endings or oxygen contents can give very different values."], "caution": "Some of these results are doubtful; see the notes after them.", "substrate": {"formula": "CaTiSiO5", "space_group": "P2_1/c", "lattice_lengths_A": [6.542, 8.702, 7.012], "face": "(100)", "cells_in_the_ending": 1, "outer_planes_before_relaxing": "O₂, O₂ at 0.5 Å, Ca₂Ti₂Si₂O₂ at 1.1 Å, O₂ at 1.7 Å", "on_the_relaxed_bare_face": "each element's outermost atom lies at a depth of 0.0 Å for O, 0.7 Å for Ca, 1.0 Å for Si and 1.0 Å for Ti", "hse06_gap_eV": 4.74, "r2scan_rvv10_gap_without_spin_orbit_coupling_eV": 3.5, "spin_orbit_coupling_included": false, "bare_ionisation_energy_eV": 8.19, "bare_electron_affinity_eV": 3.45}, "film": {"formula": "Pt2Ge", "space_group": "P-62m", "lattice_lengths_A": [6.712, 6.712, 3.548], "face": "(10-10)", "cells_in_the_ending": 1, "outer_planes_before_relaxing": "PtGe, Pt at 0.6 Å, Pt₂Ge at 2.2 Å", "on_the_relaxed_bare_face": "each element's outermost atom lies at a depth of 0.0 Å for Pt and 0.1 Å for Ge", "note": "The lattice lengths are the unstrained crystal's, and the bare levels the strained film's.", "bare_work_function_eV": 5.11}, "fit": "5 cells of Pt₂Ge(10-10) on 2 of CaTiSiO₅(100), with [1-210] along [001], in 122.0 Å² and 346 atoms; the film is strained by +4.5% and −1.9% in the plane and −2.3% along its normal", "values": {"electron_barrier_eV": 0.95, "hole_barrier_eV": 3.78, "work_of_separation_J_per_m2": 0.8, "shortest_distance_across_A": 1.9, "interface_dipole_eV": 0.7}, "standard_errors": {"electron_barrier_eV": 0.04, "hole_barrier_eV": 0.04, "interface_dipole_eV": 0.03}, "definitions": {"electron_barrier_eV": "The substrate's conduction edge less the Fermi level.", "hole_barrier_eV": "The Fermi level less the substrate's valence edge.", "work_of_separation_J_per_m2": "The energy to part the interface into two relaxed slabs, with the film still strained.", "shortest_distance_across_A": "The shortest distance between an atom of the substrate and one of the film.", "interface_dipole_eV": "How far joining raises the film's levels against the substrate's, from where a common vacuum level puts them.", "standard_errors": "Rough allowances for tied endings, a field in a slab, charge in r²SCAN's bands or a semimetal's gap on the k-mesh. They aren't statistical, and leave out the method's own error."}, "search": ["the learned potential PET-MAD, with D3's dispersion, relaxed 32 placings of 2 pairs of endings, and has a work of separation of 0.96 J/m² for this one", "CaTiSiO₅ ends, before relaxing and in one cell of its face, in O₂, O₂ at 0.5 Å, Ca₂Ti₂Si₂O₂ at 1.1 Å, O₂ at 1.7 Å", "Pt₂Ge ends, before relaxing and in one cell of its face, in PtGe, Pt at 0.6 Å, Pt₂Ge at 2.2 Å"], "other_endings": ["in the same DFT with CaTiSiO₅ ending in another arrangement of the same planes, which ranks 0.00 J/m² behind: electron barrier 0.88 eV, hole barrier 3.86 eV, dipole +0.76 eV and work of separation 0.80 J/m², with a bare ionisation energy of 8.20 eV for CaTiSiO₅ and Ge–O nearest across (its joined cell's furthest atom, of Pt, moved 1.73 Å; less sure, for a rearranged joined cell)", "another pair of endings ties with the first, in this ranking or in the potential's alone, so its values could have come first"], "bonding": "shortest distance across 1.90 Å (Ge–O, the film's atom first); contacts within 1.17 times their covalent radii and 0.7 Å of both atoms' shortest: Ge–O 1.6 per nm² at 1.90–1.92 Å, Pt–O 1.6 per nm² at 2.11–2.26 Å, Pt–Ti 3.3 per nm² at 2.81–3.42 Å, Pt–Ca 3.3 per nm² at 3.07–3.50 Å, Ge–Ca 0.8 per nm² at 3.18 Å, Ge–Ti 0.8 per nm² at 3.24 Å", "structure": {"cell_A": [[7.012, 0.0, 0.0], [0.0, 17.403, 0.0], [0.0, 0.0, 48.0]], "symbols": "O O O O O O Ca Ca Ti Ti Si Si O O O O O O O O Si Si Ti Ti Ca Ca O O O O O O O O O O O O Ca Ca Ti Ti Si Si O O O O O O O O Si Si Ca Ca Ti Ti O O O O O O O O O O O O Ca Ca Ti Ti Si Si O O O O O O O O Si Si Ca Ca Ti Ti O O O O O O O O O O O O Ca Ca Ti Ti Si Si O O O O O O O O Si Si Ca Ca Ti Ti O O O O O O O O O O O O Ca Ca Ti Ti Si Si O O O O O O O O Si Si Ti Ti Ca Ca O O O O O O O O O O O O Ca Ca Ti Ti Si Si O O O O O O O O Si Si Ca Ca Ti Ti O O O O O O O O O O O O Ca Ca Ti Ti Si Si O O O O O O O O Si Si Ca Ca Ti Ti O O O O O O O O O O O O Ca Ca Ti Ti Si Si O O O O O O O O Si Si Ca Ca Ti Ti O O O O O O Pt Ge Pt Pt Pt Ge Pt Ge Pt Pt Ge Pt Pt Pt Ge Pt Ge Pt Pt Ge Pt Pt Pt Ge Pt Ge Pt Pt Ge Pt Pt Pt Ge Pt Ge Pt Pt Ge Pt Pt Pt Ge Pt Ge Pt Pt Ge Pt Pt Pt Ge Pt Ge Pt Pt Ge Pt Pt Pt Ge Pt Ge Pt Pt Ge Pt Pt Pt Ge Pt Ge Pt Pt Ge Pt Pt Pt Ge Pt Ge Pt Pt Ge Pt Pt Pt Ge Pt Ge Pt", "substrate_atoms": 256, "positions_from_the_learned_potential_A": [[3.71, 2.79, 6.74], [0.2, 1.56, 6.74], [2.37, 8.45, 7.18], [5.87, 4.6, 7.18], [4.67, 7.09, 7.28], [1.17, 5.97, 7.28], [1.31, 3.52, 7.45], [4.82, 0.83, 7.45], [2.82, 6.72, 7.79], [6.33, 6.34, 7.79], [4.53, 3.77, 7.69], [1.03, 0.58, 7.69], [6.96, 8.19, 8.29], [3.45, 4.87, 8.29], [5.18, 2.78, 8.85], [1.67, 1.57, 8.85], [6.14, 5.95, 9.59], [2.63, 7.11, 9.59], [4.49, 0.31, 10.01], [0.98, 4.04, 10.01], [6.8, 4.91, 10.7], [3.29, 8.15, 10.7], [1.52, 2.19, 10.64], [5.03, 2.16, 10.64], [3.28, 5.02, 10.69], [6.79, 8.03, 10.69], [6.76, 1.56, 10.72], [3.25, 2.79, 10.72], [2.07, 0.33, 11.3], [5.58, 4.02, 11.3], [0.41, 5.95, 11.77], [3.92, 7.1, 11.77], [1.29, 2.75, 12.56], [4.8, 1.6, 12.56], [6.66, 8.37, 13.05], [3.15, 4.68, 13.05], [1.95, 7.15, 13.66], [5.46, 5.91, 13.66], [5.47, 3.65, 13.67], [1.97, 0.7, 13.67], [0.2, 6.53, 13.67], [3.71, 6.52, 13.67], [1.95, 3.76, 13.67], [5.46, 0.59, 13.67], [4.26, 8.37, 14.29], [0.75, 4.68, 14.29], [2.6, 2.75, 14.78], [6.11, 1.6, 14.78], [3.49, 5.95, 15.55], [6.99, 7.1, 15.55], [1.84, 0.33, 16.04], [5.34, 4.02, 16.04], [4.14, 4.95, 16.66], [0.64, 8.11, 16.66], [0.62, 5.05, 16.67], [4.13, 8.0, 16.67], [5.89, 2.17, 16.67], [2.38, 2.18, 16.67], [4.14, 1.56, 16.67], [0.63, 2.79, 16.67], [6.45, 0.33, 17.28], [2.94, 4.02, 17.28], [4.8, 5.95, 17.77], [1.3, 7.1, 17.77], [5.68, 2.75, 18.56], [2.17, 1.6, 18.56], [4.03, 8.37, 19.04], [0.53, 4.68, 19.04], [6.34, 7.15, 19.66], [2.84, 5.91, 19.66], [2.85, 3.65, 19.66], [6.36, 0.7, 19.66], [4.6, 6.53, 19.66], [1.09, 6.52, 19.66], [6.34, 3.76, 19.66], [2.83, 0.59, 19.66], [1.64, 8.37, 20.28], [5.14, 4.68, 20.28], [6.99, 2.75, 20.77], [3.49, 1.6, 20.77], [0.87, 5.95, 21.55], [4.37, 7.1, 21.55], [6.23, 0.33, 22.04], [2.72, 4.02, 22.04], [1.52, 4.95, 22.66], [5.03, 8.11, 22.66], [5.01, 5.05, 22.66], [1.51, 8.0, 22.66], [3.27, 2.17, 22.66], [6.77, 2.18, 22.66], [1.52, 1.56, 22.66], [5.02, 2.79, 22.66], [3.83, 0.33, 23.28], [0.32, 4.02, 23.28], [2.18, 5.95, 23.76], [5.69, 7.1, 23.76], [3.02, 2.75, 24.56], [6.53, 1.61, 24.56], [1.41, 8.38, 25.06], [4.91, 4.66, 25.12], [3.73, 7.14, 25.66], [0.22, 5.92, 25.6], [0.22, 3.68, 25.6], [3.66, 0.67, 25.63], [1.97, 6.5, 25.66], [5.48, 6.54, 25.65], [3.67, 3.76, 25.66], [0.16, 0.57, 25.62], [6.02, 8.39, 26.31], [2.48, 4.67, 26.33], [4.23, 2.68, 26.78], [0.84, 1.63, 26.71], [5.39, 6.03, 27.54], [1.77, 7.04, 27.52], [3.51, 0.4, 28.14], [0.02, 3.93, 28.06], [5.85, 4.91, 28.61], [2.43, 8.09, 28.58], [2.27, 5.05, 28.85], [5.69, 7.99, 28.76], [0.59, 2.02, 28.5], [4.06, 2.29, 28.62], [5.78, 1.65, 28.85], [2.24, 2.71, 28.99], [0.98, 0.22, 29.05], [4.5, 4.11, 29.04], [6.49, 5.8, 29.84], [3.27, 7.05, 29.51], [3.71, 11.49, 6.74], [0.2, 10.26, 6.74], [2.37, 17.15, 7.18], [5.87, 13.31, 7.18], [4.67, 15.79, 7.28], [1.17, 14.67, 7.28], [1.31, 12.22, 7.45], [4.82, 9.53, 7.45], [2.82, 15.42, 7.79], [6.33, 15.04, 7.79], [4.53, 12.47, 7.69], [1.03, 9.29, 7.69], [6.96, 16.89, 8.29], [3.45, 13.57, 8.29], [5.18, 11.48, 8.85], [1.67, 10.28, 8.85], [6.14, 14.65, 9.59], [2.63, 15.81, 9.59], [4.49, 9.01, 10.01], [0.98, 12.74, 10.01], [6.8, 13.61, 10.7], [3.29, 16.85, 10.7], [1.52, 10.89, 10.64], [5.03, 10.86, 10.64], [3.28, 13.72, 10.69], [6.79, 16.73, 10.69], [6.76, 10.26, 10.72], [3.25, 11.49, 10.72], [2.07, 9.03, 11.3], [5.58, 12.73, 11.3], [0.41, 14.65, 11.77], [3.92, 15.8, 11.77], [1.29, 11.45, 12.56], [4.8, 10.3, 12.56], [6.66, 17.07, 13.05], [3.15, 13.38, 13.05], [1.95, 15.85, 13.66], [5.46, 14.61, 13.66], [5.47, 12.35, 13.67], [1.97, 9.41, 13.67], [0.2, 15.23, 13.67], [3.71, 15.22, 13.67], [1.95, 12.46, 13.67], [5.46, 9.3, 13.67], [4.26, 17.07, 14.29], [0.75, 13.39, 14.29], [2.6, 11.45, 14.78], [6.11, 10.3, 14.78], [3.49, 14.66, 15.55], [6.99, 15.8, 15.55], [1.84, 9.04, 16.04], [5.34, 12.72, 16.04], [4.14, 13.65, 16.66], [0.64, 16.81, 16.66], [0.62, 13.76, 16.67], [4.13, 16.7, 16.67], [5.89, 10.87, 16.67], [2.38, 10.88, 16.67], [4.14, 10.26, 16.67], [0.63, 11.5, 16.67], [6.45, 9.03, 17.28], [2.94, 12.72, 17.28], [4.8, 14.65, 17.77], [1.3, 15.8, 17.77], [5.68, 11.45, 18.56], [2.17, 10.3, 18.56], [4.03, 17.07, 19.04], [0.53, 13.38, 19.04], [6.34, 15.85, 19.66], [2.84, 14.61, 19.66], [2.85, 12.35, 19.66], [6.36, 9.41, 19.66], [4.6, 15.23, 19.66], [1.09, 15.22, 19.66], [6.34, 12.46, 19.66], [2.83, 9.3, 19.66], [1.64, 17.07, 20.28], [5.14, 13.39, 20.28], [6.99, 11.45, 20.77], [3.49, 10.3, 20.77], [0.87, 14.66, 21.55], [4.37, 15.8, 21.55], [6.23, 9.04, 22.04], [2.72, 12.72, 22.04], [1.52, 13.65, 22.66], [5.03, 16.81, 22.66], [5.01, 13.76, 22.66], [1.51, 16.7, 22.66], [3.27, 10.87, 22.66], [6.77, 10.88, 22.66], [1.52, 10.26, 22.66], [5.02, 11.5, 22.66], [3.83, 9.03, 23.28], [0.32, 12.72, 23.28], [2.18, 14.65, 23.76], [5.69, 15.8, 23.76], [3.06, 11.44, 24.58], [6.53, 10.3, 24.57], [1.39, 17.07, 25.06], [4.91, 13.38, 25.1], [3.72, 15.84, 25.64], [0.21, 14.62, 25.63], [0.18, 12.38, 25.62], [3.76, 9.4, 25.62], [1.95, 15.19, 25.66], [5.45, 15.26, 25.65], [3.69, 12.46, 25.68], [0.19, 9.28, 25.63], [5.99, 17.11, 26.32], [2.49, 13.36, 26.31], [4.32, 11.45, 26.81], [0.84, 10.33, 26.72], [5.33, 14.74, 27.54], [1.81, 15.74, 27.52], [3.56, 9.15, 28.02], [0.06, 12.67, 28.1], [5.91, 13.68, 28.62], [2.33, 16.78, 28.67], [2.26, 13.75, 28.75], [5.65, 16.73, 28.82], [0.64, 10.69, 28.53], [4.09, 10.98, 28.68], [5.88, 10.34, 28.87], [2.31, 11.45, 28.91], [1.12, 8.93, 29.09], [4.56, 12.87, 29.12], [6.56, 14.66, 29.75], [3.02, 15.82, 29.77], [1.14, 17.13, 41.26], [3.04, 1.46, 41.25], [5.75, 1.46, 40.91], [3.86, 17.13, 39.6], [1.52, 1.46, 39.12], [6.49, 17.13, 39.35], [5.43, 1.47, 37.73], [3.05, 1.48, 37.35], [0.59, 17.13, 37.08], [4.21, 16.97, 35.72], [6.71, 1.45, 35.59], [2.12, 1.31, 35.12], [1.33, 17.0, 33.07], [5.04, 1.54, 33.92], [3.69, 16.93, 33.24], [3.22, 1.54, 31.71], [0.73, 1.54, 31.71], [5.81, 17.32, 31.88], [1.14, 3.2, 41.26], [3.04, 4.94, 41.25], [5.75, 4.95, 40.91], [3.86, 3.2, 39.6], [1.52, 4.94, 39.12], [6.49, 3.21, 39.35], [5.43, 4.95, 37.73], [3.05, 4.96, 37.35], [0.59, 3.21, 37.08], [4.12, 3.29, 35.85], [6.32, 4.99, 35.38], [1.81, 4.98, 35.23], [0.48, 3.08, 33.7], [4.88, 4.95, 33.29], [3.05, 3.17, 33.56], [2.18, 4.93, 32.11], [6.79, 4.96, 31.56], [5.67, 2.79, 31.57], [1.14, 6.68, 41.26], [3.04, 8.42, 41.25], [5.75, 8.43, 40.91], [3.86, 6.68, 39.6], [1.52, 8.43, 39.12], [6.49, 6.69, 39.35], [5.43, 8.43, 37.73], [3.05, 8.44, 37.35], [0.59, 6.69, 37.08], [4.14, 6.6, 35.82], [6.51, 8.4, 35.55], [1.94, 8.42, 35.18], [0.18, 6.62, 33.43], [4.83, 8.41, 33.82], [2.86, 6.7, 33.63], [1.69, 8.63, 32.12], [6.29, 8.41, 31.86], [3.95, 7.24, 31.51], [1.14, 10.16, 41.26], [3.04, 11.91, 41.25], [5.75, 11.91, 40.91], [3.86, 10.17, 39.6], [1.52, 11.91, 39.12], [6.49, 10.17, 39.35], [5.43, 11.91, 37.73], [3.05, 11.92, 37.35], [0.59, 10.17, 37.08], [4.14, 10.18, 35.89], [6.56, 11.96, 35.58], [1.97, 11.93, 35.15], [0.13, 10.2, 33.8], [4.95, 11.99, 33.83], [2.98, 10.23, 33.56], [1.8, 11.4, 31.64], [6.38, 11.57, 31.76], [4.36, 10.0, 31.39], [1.14, 13.65, 41.26], [3.04, 15.39, 41.25], [5.75, 15.39, 40.91], [3.86, 13.65, 39.6], [1.52, 15.39, 39.12], [6.49, 13.65, 39.35], [5.43, 15.39, 37.73], [3.05, 15.4, 37.35], [0.59, 13.65, 37.08], [4.12, 13.74, 35.86], [6.35, 15.38, 35.42], [1.75, 15.33, 35.19], [0.48, 13.42, 33.15], [5.12, 14.94, 33.27], [2.97, 13.62, 33.57], [2.38, 14.86, 31.6], [6.96, 15.2, 31.53], [4.19, 12.75, 31.37]], "relaxed_positions_A": [[3.71, 2.79, 6.74], [0.2, 1.56, 6.74], [2.37, 8.45, 7.18], [5.87, 4.6, 7.18], [4.67, 7.09, 7.28], [1.17, 5.97, 7.28], [1.31, 3.52, 7.45], [4.82, 0.83, 7.45], [2.82, 6.72, 7.79], [6.33, 6.34, 7.79], [4.53, 3.77, 7.69], [1.03, 0.58, 7.69], [6.96, 8.19, 8.29], [3.45, 4.87, 8.29], [5.18, 2.78, 8.85], [1.67, 1.57, 8.85], [6.14, 5.95, 9.59], [2.63, 7.11, 9.59], [4.49, 0.31, 10.01], [0.98, 4.04, 10.01], [6.8, 4.91, 10.7], [3.29, 8.15, 10.7], [1.52, 2.19, 10.64], [5.03, 2.16, 10.64], [3.28, 5.02, 10.69], [6.79, 8.03, 10.69], [6.76, 1.56, 10.72], [3.25, 2.79, 10.72], [2.07, 0.33, 11.3], [5.58, 4.02, 11.3], [0.41, 5.95, 11.77], [3.92, 7.1, 11.77], [1.29, 2.75, 12.56], [4.8, 1.6, 12.56], [6.66, 8.37, 13.05], [3.15, 4.68, 13.05], [1.95, 7.15, 13.66], [5.46, 5.91, 13.66], [5.47, 3.65, 13.67], [1.97, 0.7, 13.67], [0.2, 6.53, 13.67], [3.71, 6.52, 13.67], [1.95, 3.76, 13.67], [5.46, 0.59, 13.67], [4.26, 8.37, 14.29], [0.75, 4.68, 14.29], [2.6, 2.75, 14.78], [6.11, 1.6, 14.78], [3.49, 5.95, 15.55], [6.99, 7.1, 15.55], [1.84, 0.33, 16.04], [5.34, 4.02, 16.04], [4.14, 4.95, 16.66], [0.64, 8.11, 16.66], [0.62, 5.05, 16.67], [4.13, 8.0, 16.67], [5.89, 2.17, 16.67], [2.38, 2.18, 16.67], [4.14, 1.56, 16.67], [0.63, 2.79, 16.67], [6.45, 0.33, 17.28], [2.94, 4.02, 17.28], [4.8, 5.95, 17.77], [1.3, 7.1, 17.77], [5.68, 2.75, 18.56], [2.17, 1.6, 18.56], [4.03, 8.37, 19.04], [0.53, 4.68, 19.04], [6.34, 7.15, 19.66], [2.84, 5.91, 19.66], [2.85, 3.65, 19.66], [6.36, 0.7, 19.66], [4.6, 6.53, 19.66], [1.09, 6.52, 19.66], [6.34, 3.76, 19.66], [2.83, 0.59, 19.66], [1.64, 8.37, 20.28], [5.14, 4.68, 20.28], [6.99, 2.75, 20.77], [3.49, 1.6, 20.77], [0.87, 5.95, 21.55], [4.37, 7.1, 21.55], [6.23, 0.33, 22.04], [2.72, 4.02, 22.04], [1.52, 4.95, 22.66], [5.03, 8.11, 22.66], [5.01, 5.05, 22.66], [1.51, 8.0, 22.66], [3.27, 2.17, 22.66], [6.77, 2.18, 22.66], [1.52, 1.56, 22.66], [5.02, 2.79, 22.66], [3.83, 0.33, 23.28], [0.32, 4.02, 23.28], [2.18, 5.95, 23.76], [5.69, 7.1, 23.76], [3.02, 2.76, 24.54], [6.55, 1.61, 24.54], [1.42, 8.38, 25.04], [4.91, 4.65, 25.1], [3.73, 7.14, 25.65], [0.22, 5.91, 25.58], [0.21, 3.69, 25.62], [3.62, 0.66, 25.65], [1.97, 6.54, 25.66], [5.5, 6.56, 25.67], [3.66, 3.76, 25.66], [0.16, 0.57, 25.62], [6.03, 8.38, 26.29], [2.48, 4.67, 26.32], [4.21, 2.66, 26.76], [0.81, 1.63, 26.72], [5.4, 6.02, 27.53], [1.74, 7.08, 27.49], [3.46, 0.38, 28.15], [-0.01, 3.93, 28.07], [5.82, 4.91, 28.62], [2.5, 8.09, 28.53], [2.24, 5.06, 28.82], [5.69, 7.98, 28.76], [0.54, 2.01, 28.52], [4.0, 2.29, 28.6], [5.74, 1.65, 28.85], [2.2, 2.73, 28.92], [0.92, 0.22, 29.05], [4.46, 4.1, 29.03], [6.44, 5.8, 29.86], [3.35, 7.02, 29.42], [3.71, 11.49, 6.74], [0.2, 10.26, 6.74], [2.37, 17.15, 7.18], [5.87, 13.31, 7.18], [4.67, 15.79, 7.28], [1.17, 14.67, 7.28], [1.31, 12.22, 7.45], [4.82, 9.53, 7.45], [2.82, 15.42, 7.79], [6.33, 15.04, 7.79], [4.53, 12.47, 7.69], [1.03, 9.29, 7.69], [6.96, 16.89, 8.29], [3.45, 13.57, 8.29], [5.18, 11.48, 8.85], [1.67, 10.28, 8.85], [6.14, 14.65, 9.59], [2.63, 15.81, 9.59], [4.49, 9.01, 10.01], [0.98, 12.74, 10.01], [6.8, 13.61, 10.7], [3.29, 16.85, 10.7], [1.52, 10.89, 10.64], [5.03, 10.86, 10.64], [3.28, 13.72, 10.69], [6.79, 16.73, 10.69], [6.76, 10.26, 10.72], [3.25, 11.49, 10.72], [2.07, 9.03, 11.3], [5.58, 12.73, 11.3], [0.41, 14.65, 11.77], [3.92, 15.8, 11.77], [1.29, 11.45, 12.56], [4.8, 10.3, 12.56], [6.66, 17.07, 13.05], [3.15, 13.38, 13.05], [1.95, 15.85, 13.66], [5.46, 14.61, 13.66], [5.47, 12.35, 13.67], [1.97, 9.41, 13.67], [0.2, 15.23, 13.67], [3.71, 15.22, 13.67], [1.95, 12.46, 13.67], [5.46, 9.3, 13.67], [4.26, 17.07, 14.29], [0.75, 13.39, 14.29], [2.6, 11.45, 14.78], [6.11, 10.3, 14.78], [3.49, 14.66, 15.55], [6.99, 15.8, 15.55], [1.84, 9.04, 16.04], [5.34, 12.72, 16.04], [4.14, 13.65, 16.66], [0.64, 16.81, 16.66], [0.62, 13.76, 16.67], [4.13, 16.7, 16.67], [5.89, 10.87, 16.67], [2.38, 10.88, 16.67], [4.14, 10.26, 16.67], [0.63, 11.5, 16.67], [6.45, 9.03, 17.28], [2.94, 12.72, 17.28], [4.8, 14.65, 17.77], [1.3, 15.8, 17.77], [5.68, 11.45, 18.56], [2.17, 10.3, 18.56], [4.03, 17.07, 19.04], [0.53, 13.38, 19.04], [6.34, 15.85, 19.66], [2.84, 14.61, 19.66], [2.85, 12.35, 19.66], [6.36, 9.41, 19.66], [4.6, 15.23, 19.66], [1.09, 15.22, 19.66], [6.34, 12.46, 19.66], [2.83, 9.3, 19.66], [1.64, 17.07, 20.28], [5.14, 13.39, 20.28], [6.99, 11.45, 20.77], [3.49, 10.3, 20.77], [0.87, 14.66, 21.55], [4.37, 15.8, 21.55], [6.23, 9.04, 22.04], [2.72, 12.72, 22.04], [1.52, 13.65, 22.66], [5.03, 16.81, 22.66], [5.01, 13.76, 22.66], [1.51, 16.7, 22.66], [3.27, 10.87, 22.66], [6.77, 10.88, 22.66], [1.52, 10.26, 22.66], [5.02, 11.5, 22.66], [3.83, 9.03, 23.28], [0.32, 12.72, 23.28], [2.18, 14.65, 23.76], [5.69, 15.8, 23.76], [3.1, 11.43, 24.56], [6.57, 10.3, 24.56], [1.38, 17.07, 25.04], [4.91, 13.41, 25.04], [3.71, 15.84, 25.64], [0.21, 14.59, 25.62], [0.13, 12.34, 25.71], [3.81, 9.42, 25.63], [1.95, 15.16, 25.67], [5.46, 15.25, 25.67], [3.74, 12.45, 25.66], [0.23, 9.3, 25.67], [5.97, 17.11, 26.3], [2.52, 13.35, 26.29], [4.49, 11.46, 26.74], [0.86, 10.32, 26.78], [5.34, 14.72, 27.54], [1.78, 15.74, 27.5], [3.63, 9.12, 27.96], [0.12, 12.73, 28.14], [5.93, 13.69, 28.66], [2.27, 16.76, 28.68], [2.35, 13.75, 28.7], [5.58, 16.73, 28.84], [0.69, 10.76, 28.7], [4.17, 10.98, 28.67], [5.97, 10.28, 28.79], [2.46, 11.47, 28.6], [1.25, 8.93, 29.19], [4.63, 12.83, 29.15], [6.45, 14.73, 29.81], [2.9, 15.78, 29.79], [1.07, 16.96, 41.25], [2.98, 1.29, 41.24], [5.68, 1.29, 40.9], [3.79, 16.96, 39.58], [1.45, 1.29, 39.11], [6.42, 16.96, 39.34], [5.36, 1.3, 37.72], [2.99, 1.31, 37.33], [0.53, 16.96, 37.07], [4.08, 16.84, 35.63], [6.54, 1.24, 35.56], [1.96, 1.23, 35.16], [1.08, 16.92, 33.15], [4.92, 1.46, 33.85], [3.46, 16.89, 33.07], [3.19, 1.64, 31.65], [0.74, 1.44, 31.7], [5.7, 17.28, 31.85], [1.07, 3.03, 41.25], [2.98, 4.77, 41.24], [5.68, 4.77, 40.9], [3.79, 3.03, 39.58], [1.45, 4.77, 39.11], [6.42, 3.03, 39.34], [5.36, 4.78, 37.72], [2.99, 4.79, 37.33], [0.53, 3.04, 37.07], [4.04, 3.11, 35.87], [6.25, 4.88, 35.4], [1.71, 4.83, 35.23], [0.32, 2.96, 33.71], [4.82, 4.82, 33.35], [2.93, 3.08, 33.64], [2.08, 4.79, 32.09], [6.7, 4.98, 31.57], [5.71, 2.77, 31.53], [1.07, 6.51, 41.25], [2.98, 8.25, 41.24], [5.68, 8.25, 40.9], [3.79, 6.51, 39.58], [1.45, 8.25, 39.11], [6.42, 6.52, 39.34], [5.36, 8.26, 37.72], [2.99, 8.27, 37.33], [0.53, 6.52, 37.07], [4.08, 6.45, 35.78], [6.39, 8.26, 35.53], [1.81, 8.22, 35.2], [0.19, 6.64, 33.33], [4.78, 8.24, 33.73], [2.8, 6.57, 33.64], [1.69, 9.2, 31.51], [6.33, 8.5, 31.83], [3.56, 7.21, 31.51], [1.07, 9.99, 41.25], [2.98, 11.73, 41.24], [5.68, 11.74, 40.9], [3.79, 9.99, 39.58], [1.45, 11.74, 39.11], [6.42, 10.0, 39.34], [5.36, 11.74, 37.72], [2.99, 11.75, 37.33], [0.53, 10.0, 37.07], [4.05, 9.98, 35.88], [6.5, 11.79, 35.55], [1.93, 11.73, 35.1], [0.16, 10.01, 33.75], [4.85, 11.73, 33.83], [2.84, 9.94, 33.53], [1.43, 11.83, 31.19], [6.2, 11.51, 31.78], [4.33, 9.93, 31.33], [1.07, 13.47, 41.25], [2.98, 15.22, 41.24], [5.68, 15.22, 40.9], [3.79, 13.48, 39.58], [1.45, 15.22, 39.11], [6.42, 13.48, 39.34], [5.36, 15.22, 37.72], [2.99, 15.23, 37.33], [0.53, 13.48, 37.07], [4.06, 13.56, 35.8], [6.26, 15.17, 35.4], [1.69, 15.2, 35.21], [0.29, 13.37, 33.4], [4.92, 14.94, 33.31], [2.86, 13.42, 33.55], [2.17, 14.74, 31.66], [6.79, 15.1, 31.64], [4.02, 12.71, 31.44]], "largest_force_eV_per_A": 0.106}, "notes_on_the_results": {"warnings": ["The joined cell has rearranged, moving an atom of Pt in Pt₂Ge by 1.7 Å, and another search could end elsewhere."]}, "run_times": ["structure search with the learned potential PET-MAD and D3 (346 atoms): 1,610 s on 16 vCPUs (AMD EPYC).", "r²SCAN+rVV10 potentials and edges of a bulk crystal in our DFT code (32 atoms): 12 s on 16 vCPUs (AMD EPYC).", "HSE06 band edges of a bulk crystal in our DFT code (32 atoms): 13 s on 60 vCPUs (AMD EPYC).", "r²SCAN+rVV10 relaxation of a slab in our DFT code, 8 runs (90 to 346 atoms): 277 to 4,208 s each on 16 vCPUs (AMD EPYC, Intel Xeon).", "r²SCAN+rVV10 single point of a slab in our DFT code, 4 runs (256 to 346 atoms): 269 to 918 s each on 60 vCPUs (Intel Xeon).", "r²SCAN+rVV10 single point of a slab in our DFT code (90 atoms): 484 s on 16 vCPUs (Intel Xeon)."]}